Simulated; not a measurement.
{"series": "Pt clusters on W(110)", "what_changes": "the number of atoms", "about": "These values are gathered from the members' own records, and the series may have further members that aren't given here. A pair of members is compared in the methods that have both. The methods disagree on it if two put it in opposite orders, each by more than any stated margin, and it's otherwise too close to tell if one is within that margin. Signs are counted likewise. A percentage is null where the mean size is within the margin. Agreement between methods doesn't show that they're right.", "quantities": [{"quantity": "heaped less flat, for the whole cluster (positive if flat is lower), in eV", "methods_and_checks": ["Slab DFT in our DFT code, on the lowest flat and heaped clusters that a search with learned potentials and DFT found. Each semilocal method relaxed those, and any hybrid's or VASP's values are single points. A positive binding is a gain. One that breaks or much stretches a bond of the slab counts as reacted, and is used only where no other was found, or where most clusters react. A cluster is heaped if an atom sits on top of others, or stands over 1.2 Å above one and clearly further from the slab, so an upright one counts. Any other is called flat, and can be tilted, puckered or even three-dimensional. Either may be a saddle. This method missed our own marks against measurements. In r²SCAN+rVV10, dimers' binding on metals had a median error of 47% (0.09 eV; always guessing the measured median gives 34%), too strong in 6 of 14, with the right sign in 10 of 11 changes over 0.1 eV. Lone atoms' binding, nearly all on metals, had a median error of 26% (0.53 eV; always guessing the measured median gives 15%), too strong in 21 of 26, with the right sign in 48 of 62 changes over 0.1 eV. Whether the flat cluster of six is the lower gave the observed wetting in 50 of 59 pairs, and wrongly said 'wets' in 9 and 'does not wet' in 0, while guessing that metals alone are wetted gets 50. No nitride, silica or passivated face was among these. The search can miss a form's lowest cluster, and the slab, its mesh or a sheet's cell can be too small. A search of twice the effort from another seed, on 25 random pairs whose surface mostly stays intact, ended over 0.1 eV lower for 8 of 129 structures and as much higher for 1 (by at most 1.2 eV, or 11% of that one's binding against free atoms). It found 6 forms that the first hadn't, and missed 3. With a denser mesh (and a metal one layer thicker) or a wider sheet, the binding per atom of 12 clusters of four against free atoms moved by at most 0.09 eV (2%). Heaped less flat moved by at most 0.11 eV (10% of its mean size), but for one case whose new search missed the lowest heap, by 2.0 eV."], "members": [{"member": "2 atoms", "note": "Its own record lists doubts.", "r²SCAN+rVV10": 4.0, "RPBE": 3.3, "PBEsol": 3.9}, {"member": "3 atoms", "note": "Its own record lists doubts.", "r²SCAN+rVV10": 2.76, "RPBE": 2.28, "PBEsol": 2.66}, {"member": "4 atoms", "note": "Its own record lists doubts.", "r²SCAN+rVV10": 2.29, "RPBE": 1.97, "PBEsol": 2.22}, {"member": "5 atoms", "note": "Its own record lists doubts.", "r²SCAN+rVV10": 2.43, "RPBE": 2.15, "PBEsol": 2.32}, {"member": "6 atoms", "note": "Its own record lists doubts.", "r²SCAN+rVV10": 2.45, "RPBE": 2.11, "PBEsol": 2.37}], "agreement": {"margin": 0.05, "all methods": {"on_each_member's_sign": {"agree": 5, "disagree": 0}, "on_each_pair's_order": {"agree": 9, "disagree": 0, "too_close_to_tell": 1}}, "RPBE against r²SCAN+rVV10": {"on_each_member's_sign": {"agree": 5, "disagree": 0}, "on_each_pair's_order": {"agree": 9, "disagree": 0, "too_close_to_tell": 1}, "mean_difference": -0.424, "mean_absolute_difference_as_percent_of_the_mean_size": 15.2, "mean_absolute_difference_in_changes_between_members_as_percent_of_their_mean_size": 26.7}, "PBEsol against r²SCAN+rVV10": {"on_each_member's_sign": {"agree": 5, "disagree": 0}, "on_each_pair's_order": {"agree": 9, "disagree": 0, "too_close_to_tell": 1}, "mean_difference": -0.092, "mean_absolute_difference_as_percent_of_the_mean_size": 3.3, "mean_absolute_difference_in_changes_between_members_as_percent_of_their_mean_size": 2.7}}}, {"quantity": "binding of the last atom, against a lone adatom, in eV", "methods_and_checks": ["Slab DFT in our DFT code, on the lowest flat and heaped clusters that a search with learned potentials and DFT found. Each semilocal method relaxed those, and any hybrid's or VASP's values are single points. A positive binding is a gain. One that breaks or much stretches a bond of the slab counts as reacted, and is used only where no other was found, or where most clusters react. A cluster is heaped if an atom sits on top of others, or stands over 1.2 Å above one and clearly further from the slab, so an upright one counts. Any other is called flat, and can be tilted, puckered or even three-dimensional. Either may be a saddle. This method missed our own marks against measurements. In r²SCAN+rVV10, dimers' binding on metals had a median error of 47% (0.09 eV; always guessing the measured median gives 34%), too strong in 6 of 14, with the right sign in 10 of 11 changes over 0.1 eV. Lone atoms' binding, nearly all on metals, had a median error of 26% (0.53 eV; always guessing the measured median gives 15%), too strong in 21 of 26, with the right sign in 48 of 62 changes over 0.1 eV. Whether the flat cluster of six is the lower gave the observed wetting in 50 of 59 pairs, and wrongly said 'wets' in 9 and 'does not wet' in 0, while guessing that metals alone are wetted gets 50. No nitride, silica or passivated face was among these. The search can miss a form's lowest cluster, and the slab, its mesh or a sheet's cell can be too small. A search of twice the effort from another seed, on 25 random pairs whose surface mostly stays intact, ended over 0.1 eV lower for 8 of 129 structures and as much higher for 1 (by at most 1.2 eV, or 11% of that one's binding against free atoms). It found 6 forms that the first hadn't, and missed 3. With a denser mesh (and a metal one layer thicker) or a wider sheet, the binding per atom of 12 clusters of four against free atoms moved by at most 0.09 eV (2%). Heaped less flat moved by at most 0.11 eV (10% of its mean size), but for one case whose new search missed the lowest heap, by 2.0 eV."], "members": [{"member": "2 atoms", "note": "Its own record lists doubts.", "r²SCAN+rVV10": 0.07, "RPBE": -0.03, "PBEsol": 0.1}, {"member": "3 atoms", "note": "Its own record lists doubts.", "r²SCAN+rVV10": 0.25, "RPBE": 0.1, "PBEsol": 0.28}, {"member": "4 atoms", "note": "Its own record lists doubts.", "r²SCAN+rVV10": 0.26, "RPBE": 0.12, "PBEsol": 0.3}, {"member": "5 atoms", "note": "Its own record lists doubts.", "r²SCAN+rVV10": 0.3, "RPBE": 0.16, "PBEsol": 0.34}, {"member": "6 atoms", "note": "Its own record lists doubts.", "r²SCAN+rVV10": 0.27, "RPBE": 0.12, "PBEsol": 0.29}], "agreement": {"margin": 0.05, "all methods": {"on_each_member's_sign": {"agree": 4, "disagree": 0, "too_close_to_tell": 1}, "on_each_pair's_order": {"agree": 4, "disagree": 0, "too_close_to_tell": 6}}, "RPBE against r²SCAN+rVV10": {"on_each_member's_sign": {"agree": 4, "disagree": 0, "too_close_to_tell": 1}, "on_each_pair's_order": {"agree": 4, "disagree": 0, "too_close_to_tell": 6}, "mean_difference": -0.136, "mean_absolute_difference_as_percent_of_the_mean_size": 59.1, "mean_absolute_difference_in_changes_between_members_as_percent_of_their_mean_size": 22.9}, "PBEsol against r²SCAN+rVV10": {"on_each_member's_sign": {"agree": 5, "disagree": 0}, "on_each_pair's_order": {"agree": 4, "disagree": 0, "too_close_to_tell": 6}, "mean_difference": 0.032, "mean_absolute_difference_as_percent_of_the_mean_size": 13.9, "mean_absolute_difference_in_changes_between_members_as_percent_of_their_mean_size": 10.4}}}, {"quantity": "energy per atom over the bulk metal, in eV", "methods_and_checks": ["Slab DFT in our DFT code, on the lowest flat and heaped clusters that a search with learned potentials and DFT found. Each semilocal method relaxed those, and any hybrid's or VASP's values are single points. A positive binding is a gain. One that breaks or much stretches a bond of the slab counts as reacted, and is used only where no other was found, or where most clusters react. A cluster is heaped if an atom sits on top of others, or stands over 1.2 Å above one and clearly further from the slab, so an upright one counts. Any other is called flat, and can be tilted, puckered or even three-dimensional. Either may be a saddle. This method missed our own marks against measurements. In r²SCAN+rVV10, dimers' binding on metals had a median error of 47% (0.09 eV; always guessing the measured median gives 34%), too strong in 6 of 14, with the right sign in 10 of 11 changes over 0.1 eV. Lone atoms' binding, nearly all on metals, had a median error of 26% (0.53 eV; always guessing the measured median gives 15%), too strong in 21 of 26, with the right sign in 48 of 62 changes over 0.1 eV. Whether the flat cluster of six is the lower gave the observed wetting in 50 of 59 pairs, and wrongly said 'wets' in 9 and 'does not wet' in 0, while guessing that metals alone are wetted gets 50. No nitride, silica or passivated face was among these. The search can miss a form's lowest cluster, and the slab, its mesh or a sheet's cell can be too small. A search of twice the effort from another seed, on 25 random pairs whose surface mostly stays intact, ended over 0.1 eV lower for 8 of 129 structures and as much higher for 1 (by at most 1.2 eV, or 11% of that one's binding against free atoms). It found 6 forms that the first hadn't, and missed 3. With a denser mesh (and a metal one layer thicker) or a wider sheet, the binding per atom of 12 clusters of four against free atoms moved by at most 0.09 eV (2%). Heaped less flat moved by at most 0.11 eV (10% of its mean size), but for one case whose new search missed the lowest heap, by 2.0 eV."], "members": [{"member": "2 atoms", "note": "Its own record lists doubts.", "r²SCAN+rVV10": -0.81, "RPBE": -1.04, "PBEsol": -0.73}, {"member": "3 atoms", "note": "Its own record lists doubts.", "r²SCAN+rVV10": -0.88, "RPBE": -1.08, "PBEsol": -0.8}, {"member": "4 atoms", "note": "Its own record lists doubts.", "r²SCAN+rVV10": -0.92, "RPBE": -1.1, "PBEsol": -0.85}, {"member": "5 atoms", "note": "Its own record lists doubts.", "r²SCAN+rVV10": -0.95, "RPBE": -1.13, "PBEsol": -0.88}, {"member": "6 atoms", "note": "Its own record lists doubts.", "r²SCAN+rVV10": -0.96, "RPBE": -1.13, "PBEsol": -0.89}], "agreement": {"margin": 0.04, "all methods": {"on_each_member's_sign": {"agree": 5, "disagree": 0}, "on_each_pair's_order": {"agree": 5, "disagree": 0, "too_close_to_tell": 5}}, "RPBE against r²SCAN+rVV10": {"on_each_member's_sign": {"agree": 5, "disagree": 0}, "on_each_pair's_order": {"agree": 5, "disagree": 0, "too_close_to_tell": 5}, "mean_difference": -0.192, "mean_absolute_difference_as_percent_of_the_mean_size": 21.2, "mean_absolute_difference_in_changes_between_members_as_percent_of_their_mean_size": 37.8}, "PBEsol against r²SCAN+rVV10": {"on_each_member's_sign": {"agree": 5, "disagree": 0}, "on_each_pair's_order": {"agree": 6, "disagree": 0, "too_close_to_tell": 4}, "mean_difference": 0.074, "mean_absolute_difference_as_percent_of_the_mean_size": 8.2, "mean_absolute_difference_in_changes_between_members_as_percent_of_their_mean_size": 8.1}}}]}